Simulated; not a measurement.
{"material": "R-3 Te₄O₉(0001) on Pnnm RuSb₂(110)", "family": "junctions of semiconductors and insulators", "design": {"substrate": "RuSb2", "film": "Te4O9", "fit": 1}, "method": "One abrupt interface between two stoichiometric slabs in vacuum, at 0 K, with the film strained to the substrate. Indices are on the axes of each space group's standard setting. Each crystal was relaxed beforehand in r²SCAN+rVV10 in VASP. The learned potential PET-MAD ranked its faces and endings, and with D3 chose the arrangement, and but for magnetic metals and some other magnets set the film's thinning and inner displacements and each slab's far face, which DFT holds as they are. r²SCAN+rVV10 in our DFT code (PAW, 480 eV, dipole correction) relaxed up to 6 Å on each side of the interface, and the same atoms of each slab alone, for up to three pairs of endings. The values are those of the pair with the highest work of separation less the cost of its two cuts, which is the potential's less what the bare slabs gain in DFT. Band edges are those of the unstrained bulk crystals in HSE06, plus any spin–orbit shift from r²SCAN in VASP, lined up by the atoms' potentials in each slab's middle, and followed to the interface along any field there.", "check_against_measurements": {"summary": "The valence offsets were compared with published measurements on 103 pairs, whatever face was measured, and the conduction offsets on 40, many of them derived from measured gaps. They were 0.91 and 0.93 eV off (root mean square). Half of the valence offsets were within 0.38 eV, but 19 missed by over 1 eV, and the worst by 3.9 eV. Sorted afterwards, those with a face that is said to be made neutral by a partly filled plane, or with a warning of a field, did no better than predicting no change, and those with a gap of over 6 eV were about 1.2 eV off. The work and the dipole are unchecked. About a fifth of the library was added after this comparison: most of its magnets, ordered alloys and semimetals, every crystal of over 24 atoms, and those with Pr, Nd or a noble gas.", "properties": {"valence offset": {"bar": "missed, with a mean error in a change of 0.92 eV, against a bar of 0.35 and 1.76 for predicting no change", "least_change_taken_as_resolved": "0.95 eV"}, "conduction offset": {"bar": "missed, with a mean error in a change of 0.70 eV, against a bar of 0.35 and 1.42 for predicting no change", "least_change_taken_as_resolved": "0.95 eV"}}}, "warnings": ["Only those faces of Te₄O₉ that have small cells were tried, so it may have one of lower energy.", "Nothing tests how far the two crystals would react in time, or whether this interface could be grown. Other faces, endings or oxygen contents can give very different values."], "caution": "Some of these results are doubtful; see the notes after them.", "substrate": {"formula": "RuSb2", "space_group": "Pnnm", "lattice_lengths_A": [5.96, 6.696, 3.201], "face": "(110)", "cells_in_the_ending": 1, "outer_planes_before_relaxing": "Sb, Sb at 1.3 Å, Ru₂ at 2.0 Å, Sb at 2.8 Å", "on_the_relaxed_bare_face": "each element's outermost atom lies at a depth of 0.0 Å for Sb and 2.1 Å for Ru", "hse06_gap_eV": 0.52, "r2scan_rvv10_gap_without_spin_orbit_coupling_eV": 0.17, "spin_orbit_coupling_included": true, "bare_ionisation_energy_eV": 4.98, "bare_electron_affinity_eV": 4.46}, "film": {"formula": "Te4O9", "space_group": "R-3", "lattice_lengths_A": [9.298, 9.298, 14.438], "face": "(0001)", "cells_in_the_ending": 1, "outer_planes_before_relaxing": "Te₃O₃, O₆ at 0.5 Å, Te at 1.1 Å, Te at 1.6 Å", "on_the_relaxed_bare_face": "each element's outermost atom lies at a depth of 0.0 Å for O and 0.2 Å for Te", "note": "The lattice lengths are the unstrained crystal's, and the bare levels the strained film's.", "hse06_gap_eV": 3.62, "r2scan_rvv10_gap_without_spin_orbit_coupling_eV": 2.86, "spin_orbit_coupling_included": true, "bare_ionisation_energy_eV": 7.37, "bare_electron_affinity_eV": 3.75}, "fit": "2 cells of Te₄O₉(0001) on 5 of RuSb₂(110), with [11-20] along [1-10], in 143.5 Å² and 358 atoms; the film is strained by −0.6% and −3.6% in the plane and +1.3% along its normal", "values": {"valence_offset_eV": -2.56, "conduction_offset_eV": 0.53, "work_of_separation_J_per_m2": 0.33, "shortest_distance_across_A": 2.87, "interface_dipole_eV": -0.17, "alignment": "straddling (type I), with the lower conduction edge in RuSb₂ and the higher valence edge in RuSb₂"}, "standard_errors": {}, "definitions": {"valence_offset_eV": "The film's valence edge less the substrate's.", "conduction_offset_eV": "The film's conduction edge less the substrate's.", "work_of_separation_J_per_m2": "The energy to part the interface into two relaxed slabs, with the film still strained.", "shortest_distance_across_A": "The shortest distance between an atom of the substrate and one of the film.", "interface_dipole_eV": "How far joining raises the film's levels against the substrate's, from where a common vacuum level puts them."}, "search": ["the learned potential PET-MAD, with D3's dispersion, relaxed 32 placings, and has a work of separation of 0.44 J/m² for this one", "RuSb₂ ends, before relaxing and in one cell of its face, in Sb, Sb at 1.3 Å, Ru₂ at 2.0 Å, Sb at 2.8 Å", "Te₄O₉ ends, before relaxing and in one cell of its face, in Te₃O₃, O₆ at 0.5 Å, Te at 1.1 Å, Te at 1.6 Å"], "other_endings": [], "bonding": "shortest distance across 2.87 Å (O–Sb, the film's atom first); contacts within 1.17 times their covalent radii and 0.7 Å of both atoms' shortest: none", "structure": {"cell_A": [[0.0, 8.964, 0.0], [-16.006, 0.0, 0.0], [0.0, 0.0, 56.0]], "symbols": "Sb Sb Ru Ru Sb Sb Sb Sb Ru Ru Sb Sb Sb Sb Ru Ru Sb Sb Sb Sb Ru Ru Sb Sb Sb Sb Ru Ru Sb Sb Sb Sb Ru Ru Sb Sb Sb Sb Ru Ru Sb Sb Sb Sb Ru Ru Sb Sb Sb Sb Ru Ru Sb Sb Sb Sb Ru Ru Sb Sb Sb Sb Ru Ru Sb Sb Sb Sb Ru Ru Sb Sb Sb Sb Ru Ru Sb Sb Sb Sb Ru Ru Sb Sb Sb Sb Ru Ru Sb Sb Sb Sb Ru Ru Sb Sb Sb Sb Ru Ru Sb Sb Sb Sb Ru Ru Sb Sb Sb Sb Ru Ru Sb Sb Sb Sb Ru Ru Sb Sb Sb Sb Ru Ru Sb Sb Sb Sb Ru Ru Sb Sb Sb Sb Ru Ru Sb Sb Sb Sb Ru Ru Sb Sb Sb Sb Ru Ru Sb Sb O O O Te Te Te O O O O O O Te Te O O O O O O Te Te Te O O O O O O Te Te Te O O O O O O Te Te O O O O O O Te Te Te O O O O O O Te Te Te O O O O O O Te Te O O O O O O Te Te Te O O O O O O Te Te Te O O O O O O Te Te O O O O O O Te Te Te O O O O O O Te Te Te O O O O O O Te Te O O O O O O Te Te Te O O O O O O Te Te Te O O O O O O Te Te O O O O O O Te Te Te O O O O O O Te Te Te O O O O O O Te Te O O O O O O Te Te Te O O O O O O Te Te Te O O O O O O Te Te O O O O O O Te Te Te O O O", "substrate_atoms": 150, "positions_from_the_learned_potential_A": [[-12.8, 3.89, 7.51], [-11.2, 8.89, 8.46], [-12.8, 6.93, 9.23], [-11.2, 2.45, 9.14], [-11.2, 4.99, 10.04], [-12.8, 1.89, 11.2], [-12.8, 8.0, 11.6], [-11.2, 4.89, 12.87], [-12.8, 2.92, 13.65], [-11.2, 7.4, 13.65], [-11.2, 0.95, 14.44], [-12.8, 6.85, 15.7], [-12.8, 3.99, 16.06], [-11.2, 0.93, 17.32], [-12.8, 7.92, 18.11], [-11.2, 3.44, 18.11], [-11.2, 5.96, 18.89], [-12.8, 2.89, 20.15], [-12.8, 0.03, 20.51], [-11.2, 5.93, 21.77], [-12.8, 3.96, 22.56], [-11.2, 8.44, 22.56], [-11.2, 1.99, 23.34], [-12.8, 7.85, 24.62], [-12.81, 5.0, 25.01], [-11.13, 1.89, 26.18], [-12.79, 8.94, 26.98], [-11.19, 4.44, 27.1], [-11.23, 6.98, 27.81], [-12.74, 2.87, 28.61], [-9.6, 3.89, 7.51], [-8.0, 8.89, 8.46], [-9.6, 6.93, 9.23], [-8.0, 2.45, 9.14], [-8.0, 4.99, 10.04], [-9.6, 1.89, 11.2], [-9.6, 8.0, 11.6], [-8.0, 4.89, 12.87], [-9.6, 2.92, 13.65], [-8.0, 7.4, 13.65], [-8.0, 0.95, 14.44], [-9.6, 6.85, 15.7], [-9.6, 3.99, 16.06], [-8.0, 0.93, 17.32], [-9.6, 7.92, 18.11], [-8.0, 3.44, 18.11], [-8.0, 5.96, 18.89], [-9.6, 2.89, 20.15], [-9.6, 0.03, 20.51], [-8.0, 5.93, 21.77], [-9.6, 3.96, 22.56], [-8.0, 8.44, 22.56], [-8.0, 1.99, 23.34], [-9.6, 7.82, 24.6], [-9.6, 4.99, 25.01], [-8.08, 1.89, 26.17], [-9.6, 8.82, 26.95], [-7.99, 4.45, 27.06], [-7.97, 6.99, 27.81], [-9.57, 3.83, 29.01], [-6.4, 3.89, 7.51], [-4.8, 8.89, 8.46], [-6.4, 6.93, 9.23], [-4.8, 2.45, 9.14], [-4.8, 4.99, 10.04], [-6.4, 1.89, 11.2], [-6.4, 8.0, 11.6], [-4.8, 4.89, 12.87], [-6.4, 2.92, 13.65], [-4.8, 7.4, 13.65], [-4.8, 0.95, 14.44], [-6.4, 6.85, 15.7], [-6.4, 3.99, 16.06], [-4.8, 0.93, 17.32], [-6.4, 7.92, 18.11], [-4.8, 3.44, 18.11], [-4.8, 5.96, 18.89], [-6.4, 2.89, 20.15], [-6.4, 0.03, 20.51], [-4.8, 5.93, 21.77], [-6.4, 3.96, 22.56], [-4.8, 8.44, 22.56], [-4.8, 1.99, 23.34], [-6.4, 7.87, 24.62], [-6.4, 5.03, 24.97], [-4.73, 1.9, 26.17], [-6.4, 0.02, 26.99], [-4.82, 4.45, 27.07], [-4.83, 6.98, 27.8], [-6.42, 2.81, 28.52], [-3.2, 3.89, 7.51], [-1.6, 8.89, 8.46], [-3.2, 6.93, 9.23], [-1.6, 2.45, 9.14], [-1.6, 4.99, 10.04], [-3.2, 1.89, 11.2], [-3.2, 8.0, 11.6], [-1.6, 4.89, 12.87], [-3.2, 2.92, 13.65], [-1.6, 7.4, 13.65], [-1.6, 0.95, 14.44], [-3.2, 6.85, 15.7], [-3.2, 3.99, 16.06], [-1.6, 0.93, 17.32], [-3.2, 7.92, 18.11], [-1.6, 3.44, 18.11], [-1.6, 5.96, 18.89], [-3.2, 2.89, 20.15], [-3.2, 0.03, 20.51], [-1.6, 5.93, 21.77], [-3.2, 3.96, 22.56], [-1.6, 8.44, 22.56], [-1.6, 1.99, 23.34], [-3.2, 7.82, 24.6], [-3.21, 4.99, 25.01], [-1.67, 1.89, 26.19], [-3.21, 8.83, 26.96], [-1.61, 4.44, 27.09], [-1.57, 6.98, 27.77], [-3.24, 3.69, 28.97], [-16.01, 3.89, 7.51], [-14.4, 8.89, 8.46], [-16.01, 6.93, 9.23], [-14.41, 2.45, 9.14], [-14.4, 4.99, 10.04], [-16.0, 1.89, 11.2], [-16.01, 8.0, 11.6], [-14.41, 4.89, 12.87], [0.0, 2.92, 13.65], [-14.41, 7.4, 13.65], [-14.41, 0.95, 14.44], [0.0, 6.85, 15.7], [0.0, 3.99, 16.06], [-14.41, 0.93, 17.32], [0.0, 7.92, 18.11], [-14.41, 3.44, 18.11], [-14.41, 5.96, 18.89], [0.0, 2.89, 20.15], [0.0, 0.03, 20.51], [-14.41, 5.93, 21.77], [0.0, 3.96, 22.56], [-14.41, 8.44, 22.56], [-14.41, 1.99, 23.34], [-16.0, 7.86, 24.62], [-15.99, 5.0, 25.01], [-14.39, 1.88, 26.13], [-0.01, 8.96, 26.99], [-14.4, 4.41, 27.08], [-14.4, 6.97, 27.82], [-0.02, 2.85, 28.58], [-0.9, 0.5, 48.49], [-10.55, 7.04, 48.47], [-15.95, 2.91, 48.46], [-14.42, 4.1, 48.19], [-0.76, 7.54, 48.25], [-12.37, 7.73, 48.24], [-11.63, 0.54, 48.14], [-13.29, 2.56, 48.08], [-10.67, 2.99, 48.06], [-14.32, 8.43, 47.7], [-12.75, 5.35, 47.64], [-0.56, 5.51, 47.7], [-9.15, 6.46, 47.32], [-11.87, 1.99, 46.88], [-14.75, 4.28, 46.31], [-0.41, 7.72, 46.36], [-12.27, 7.48, 46.33], [-9.46, 7.9, 46.05], [-15.7, 1.48, 46.12], [-10.31, 5.42, 46.14], [-14.69, 8.84, 45.87], [-12.19, 5.47, 45.8], [-0.61, 5.13, 45.82], [-12.04, 3.48, 45.7], [-10.49, 1.37, 45.72], [-13.11, 1.1, 45.74], [-14.37, 5.07, 43.52], [-15.92, 7.13, 43.5], [-13.3, 7.46, 43.51], [-11.68, 8.62, 43.35], [-14.14, 3.12, 43.39], [-9.8, 3.33, 43.36], [-0.94, 0.57, 43.21], [-10.7, 7.0, 43.11], [-0.03, 3.04, 43.15], [-11.67, 4.15, 42.84], [-9.98, 0.79, 42.82], [-13.95, 1.11, 42.85], [-14.52, 6.56, 42.36], [-9.2, 6.51, 41.98], [-12.05, 8.91, 41.5], [-13.74, 3.31, 41.53], [-9.77, 2.99, 41.49], [-14.78, 8.01, 41.14], [-13.02, 6.07, 41.23], [-15.69, 5.55, 41.19], [-12.04, 4.44, 40.99], [-9.58, 0.99, 40.95], [-13.92, 0.77, 40.98], [-9.36, 7.99, 40.82], [-15.8, 1.45, 40.84], [-10.42, 5.61, 40.84], [-11.7, 0.59, 38.65], [-13.26, 2.65, 38.62], [-10.63, 2.97, 38.63], [-1.01, 8.62, 38.47], [-11.47, 7.6, 38.52], [-15.14, 3.33, 38.49], [-14.28, 5.06, 38.33], [-0.03, 7.0, 38.24], [-13.37, 7.52, 38.28], [-1.0, 4.15, 37.97], [-15.31, 0.79, 37.94], [-11.28, 5.59, 37.97], [-11.85, 2.08, 37.48], [-14.53, 6.51, 37.11], [-9.38, 4.43, 36.62], [-11.07, 7.79, 36.65], [-15.11, 2.99, 36.62], [-12.11, 3.53, 36.26], [-10.35, 1.59, 36.36], [-13.02, 1.06, 36.31], [-9.38, 8.93, 36.12], [-14.92, 0.99, 36.08], [-11.25, 5.25, 36.11], [-14.69, 7.99, 35.94], [-13.13, 5.93, 35.97], [-15.76, 5.61, 35.96], [-1.01, 0.63, 33.77], [-10.54, 7.22, 33.72], [-15.93, 3.0, 33.74], [-14.36, 4.23, 33.66], [-0.85, 7.61, 33.71], [-12.42, 7.91, 33.7], [-11.61, 0.67, 33.47], [-13.35, 2.63, 33.38], [-10.74, 3.18, 33.32], [-14.32, 8.73, 33.18], [-12.6, 5.35, 33.12], [-0.77, 5.6, 33.14], [-9.18, 6.59, 32.56], [-11.9, 2.1, 32.21], [-14.7, 4.65, 31.8], [-0.34, 7.72, 31.84], [-12.47, 7.57, 31.79], [-9.39, 8.04, 31.27], [-15.75, 1.5, 31.41], [-10.42, 5.62, 31.34], [-14.64, 8.91, 31.31], [-12.35, 5.6, 31.23], [-0.59, 5.4, 31.25], [-12.18, 3.58, 30.98], [-10.53, 1.53, 31.01], [-13.13, 1.18, 31.07], [-8.9, 4.99, 48.49], [-2.55, 2.55, 48.47], [-7.94, 7.4, 48.46], [-6.42, 8.59, 48.19], [-8.76, 3.05, 48.25], [-4.37, 3.25, 48.24], [-3.62, 5.02, 48.14], [-5.29, 7.04, 48.08], [-2.67, 7.47, 48.06], [-6.32, 3.95, 47.7], [-4.75, 0.87, 47.64], [-8.56, 1.03, 47.7], [-1.15, 1.98, 47.32], [-3.86, 6.48, 46.88], [-6.74, 8.76, 46.31], [-8.42, 3.24, 46.36], [-4.27, 3.0, 46.33], [-1.45, 3.42, 46.05], [-7.7, 5.96, 46.12], [-2.3, 0.93, 46.14], [-6.69, 4.36, 45.87], [-4.19, 0.99, 45.8], [-8.62, 0.65, 45.82], [-4.04, 7.96, 45.7], [-2.49, 5.85, 45.72], [-5.11, 5.58, 45.74], [-6.36, 0.59, 43.52], [-7.92, 2.65, 43.5], [-5.29, 2.97, 43.51], [-3.67, 4.14, 43.35], [-6.13, 7.6, 43.39], [-1.8, 7.81, 43.36], [-8.94, 5.06, 43.21], [-2.7, 2.51, 43.11], [-8.03, 7.52, 43.15], [-3.67, 8.64, 42.84], [-1.97, 5.27, 42.82], [-5.95, 5.59, 42.85], [-6.52, 2.08, 42.36], [-1.19, 2.02, 41.98], [-4.04, 4.43, 41.5], [-5.74, 7.79, 41.53], [-1.77, 7.48, 41.49], [-6.77, 3.53, 41.14], [-5.01, 1.59, 41.23], [-7.68, 1.06, 41.19], [-4.04, 8.93, 40.99], [-1.58, 5.47, 40.95], [-5.92, 5.25, 40.98], [-1.35, 3.51, 40.82], [-7.79, 5.93, 40.84], [-2.42, 1.12, 40.84], [-3.69, 5.07, 38.65], [-5.25, 7.13, 38.62], [-2.63, 7.46, 38.63], [-9.01, 4.14, 38.47], [-3.46, 3.12, 38.52], [-7.13, 7.81, 38.49], [-6.27, 0.57, 38.33], [-8.04, 2.51, 38.24], [-5.36, 3.04, 38.28], [-9.01, 8.64, 37.97], [-7.31, 5.27, 37.94], [-3.28, 1.11, 37.97], [-3.85, 6.56, 37.48], [-6.53, 2.02, 37.11], [-1.37, 8.91, 36.62], [-3.07, 3.31, 36.65], [-7.1, 7.48, 36.62], [-4.11, 8.01, 36.26], [-2.35, 6.07, 36.36], [-5.02, 5.55, 36.31], [-1.37, 4.44, 36.12], [-6.91, 5.47, 36.08], [-3.25, 0.77, 36.11], [-6.69, 3.51, 35.94], [-5.13, 1.45, 35.97], [-7.76, 1.12, 35.96], [-9.01, 5.09, 33.73], [-2.56, 2.76, 33.74], [-7.91, 7.46, 33.68], [-6.34, 8.71, 33.6], [-8.85, 3.1, 33.71], [-4.43, 3.48, 33.7], [-3.57, 5.17, 33.4], [-5.35, 7.1, 33.3], [-2.72, 7.66, 33.31], [-6.28, 4.4, 33.21], [-4.59, 0.82, 33.09], [-8.81, 1.09, 33.13], [-1.17, 2.12, 32.6], [-3.87, 6.61, 32.14], [-6.72, 0.17, 31.76], [-8.25, 3.21, 31.87], [-4.55, 3.08, 31.82], [-1.31, 3.59, 31.33], [-7.79, 5.98, 31.3], [-2.38, 1.18, 31.36], [-6.59, 4.47, 31.33], [-4.3, 1.05, 31.21], [-8.65, 0.86, 31.23], [-4.07, 8.07, 30.93], [-2.49, 5.98, 30.95], [-5.08, 5.69, 30.97]], "relaxed_positions_A": [[-12.8, 3.89, 7.51], [-11.2, 8.89, 8.46], [-12.8, 6.93, 9.23], [-11.2, 2.45, 9.14], [-11.2, 4.99, 10.04], [-12.8, 1.89, 11.2], [-12.8, 8.0, 11.6], [-11.2, 4.89, 12.87], [-12.8, 2.92, 13.65], [-11.2, 7.4, 13.65], [-11.2, 0.95, 14.44], [-12.8, 6.85, 15.7], [-12.8, 3.99, 16.06], [-11.2, 0.93, 17.32], [-12.8, 7.92, 18.11], [-11.2, 3.44, 18.11], [-11.2, 5.96, 18.89], [-12.8, 2.89, 20.15], [-12.8, 0.03, 20.51], [-11.2, 5.93, 21.77], [-12.8, 3.96, 22.56], [-11.2, 8.44, 22.56], [-11.2, 1.99, 23.34], [-12.8, 7.87, 24.62], [-12.79, 5.01, 25.01], [-11.13, 1.9, 26.19], [-12.8, 8.95, 26.97], [-11.18, 4.45, 27.05], [-11.21, 6.99, 27.88], [-12.64, 2.89, 28.58], [-9.6, 3.89, 7.51], [-8.0, 8.89, 8.46], [-9.6, 6.93, 9.23], [-8.0, 2.45, 9.14], [-8.0, 4.99, 10.04], [-9.6, 1.89, 11.2], [-9.6, 8.0, 11.6], [-8.0, 4.89, 12.87], [-9.6, 2.92, 13.65], [-8.0, 7.4, 13.65], [-8.0, 0.95, 14.44], [-9.6, 6.85, 15.7], [-9.6, 3.99, 16.06], [-8.0, 0.93, 17.32], [-9.6, 7.92, 18.11], [-8.0, 3.44, 18.11], [-8.0, 5.96, 18.89], [-9.6, 2.89, 20.15], [-9.6, 0.03, 20.51], [-8.0, 5.93, 21.77], [-9.6, 3.96, 22.56], [-8.0, 8.44, 22.56], [-8.0, 1.99, 23.34], [-9.61, 7.81, 24.57], [-9.6, 4.97, 24.98], [-8.08, 1.88, 26.18], [-9.62, 8.84, 26.89], [-7.97, 4.43, 26.96], [-8.03, 6.95, 27.8], [-9.5, 4.64, 29.11], [-6.4, 3.89, 7.51], [-4.8, 8.89, 8.46], [-6.4, 6.93, 9.23], [-4.8, 2.45, 9.14], [-4.8, 4.99, 10.04], [-6.4, 1.89, 11.2], [-6.4, 8.0, 11.6], [-4.8, 4.89, 12.87], [-6.4, 2.92, 13.65], [-4.8, 7.4, 13.65], [-4.8, 0.95, 14.44], [-6.4, 6.85, 15.7], [-6.4, 3.99, 16.06], [-4.8, 0.93, 17.32], [-6.4, 7.92, 18.11], [-4.8, 3.44, 18.11], [-4.8, 5.96, 18.89], [-6.4, 2.89, 20.15], [-6.4, 0.03, 20.51], [-4.8, 5.93, 21.77], [-6.4, 3.96, 22.56], [-4.8, 8.44, 22.56], [-4.8, 1.99, 23.34], [-6.4, 7.88, 24.62], [-6.39, 5.02, 24.97], [-4.8, 1.88, 26.17], [-6.4, -0.01, 27.01], [-4.82, 4.41, 27.06], [-4.83, 6.95, 27.8], [-6.57, 2.84, 28.56], [-3.2, 3.89, 7.51], [-1.6, 8.89, 8.46], [-3.2, 6.93, 9.23], [-1.6, 2.45, 9.14], [-1.6, 4.99, 10.04], [-3.2, 1.89, 11.2], [-3.2, 8.0, 11.6], [-1.6, 4.89, 12.87], [-3.2, 2.92, 13.65], [-1.6, 7.4, 13.65], [-1.6, 0.95, 14.44], [-3.2, 6.85, 15.7], [-3.2, 3.99, 16.06], [-1.6, 0.93, 17.32], [-3.2, 7.92, 18.11], [-1.6, 3.44, 18.11], [-1.6, 5.96, 18.89], [-3.2, 2.89, 20.15], [-3.2, 0.03, 20.51], [-1.6, 5.93, 21.77], [-3.2, 3.96, 22.56], [-1.6, 8.44, 22.56], [-1.6, 1.99, 23.34], [-3.2, 7.84, 24.62], [-3.2, 4.98, 25.02], [-1.63, 1.88, 26.17], [-3.21, 8.9, 26.99], [-1.6, 4.42, 27.08], [-1.59, 6.98, 27.81], [-3.23, 3.09, 28.68], [-16.01, 3.89, 7.51], [-14.4, 8.89, 8.46], [-16.01, 6.93, 9.23], [-14.41, 2.45, 9.14], [-14.4, 4.99, 10.04], [-16.0, 1.89, 11.2], [-16.01, 8.0, 11.6], [-14.41, 4.89, 12.87], [0.0, 2.92, 13.65], [-14.41, 7.4, 13.65], [-14.41, 0.95, 14.44], [0.0, 6.85, 15.7], [0.0, 3.99, 16.06], [-14.41, 0.93, 17.32], [0.0, 7.92, 18.11], [-14.41, 3.44, 18.11], [-14.41, 5.96, 18.89], [0.0, 2.89, 20.15], [0.0, 0.03, 20.51], [-14.41, 5.93, 21.77], [0.0, 3.96, 22.56], [-14.41, 8.44, 22.56], [-14.41, 1.99, 23.34], [-16.0, 7.86, 24.63], [-15.99, 4.99, 25.02], [-14.38, 1.88, 26.15], [0.01, 8.96, 27.0], [-14.38, 4.41, 27.07], [-14.4, 6.97, 27.83], [0.06, 2.88, 28.59], [-1.01, 0.66, 48.76], [-10.66, 7.2, 48.75], [-16.06, 3.07, 48.73], [-14.53, 4.26, 48.46], [-0.86, 7.7, 48.52], [-12.48, 7.89, 48.51], [-11.73, 0.7, 48.41], [-13.4, 2.72, 48.36], [-10.78, 3.15, 48.33], [-14.43, 8.59, 47.98], [-12.86, 5.51, 47.91], [-0.67, 5.67, 47.97], [-9.26, 6.62, 47.59], [-11.97, 2.15, 47.16], [-14.85, 4.44, 46.58], [-0.52, 7.88, 46.64], [-12.38, 7.64, 46.61], [-9.56, 8.06, 46.32], [-15.81, 1.64, 46.39], [-10.41, 5.58, 46.41], [-14.8, 9.0, 46.14], [-12.3, 5.63, 46.07], [-0.72, 5.29, 46.09], [-12.15, 3.64, 45.97], [-10.6, 1.53, 45.99], [-13.22, 1.26, 46.01], [-14.47, 5.23, 43.8], [-16.03, 7.29, 43.77], [-13.4, 7.62, 43.78], [-11.79, 8.78, 43.62], [-14.24, 3.28, 43.67], [-9.91, 3.49, 43.64], [-1.04, 0.73, 43.48], [-10.81, 7.16, 43.38], [-0.14, 3.2, 43.43], [-11.78, 4.31, 43.12], [-10.08, 0.95, 43.09], [-14.06, 1.27, 43.12], [-14.63, 6.72, 42.63], [-9.31, 6.67, 42.26], [-12.15, 9.07, 41.77], [-13.85, 3.47, 41.8], [-9.88, 3.15, 41.77], [-14.88, 8.17, 41.41], [-13.12, 6.23, 41.5], [-15.79, 5.71, 41.46], [-12.15, 4.6, 41.26], [-9.69, 1.15, 41.22], [-14.03, 0.93, 41.25], [-9.47, 8.15, 41.09], [-15.9, 1.61, 41.12], [-10.53, 5.77, 41.11], [-11.81, 0.75, 38.92], [-13.36, 2.81, 38.9], [-10.74, 3.14, 38.91], [-1.11, 8.78, 38.75], [-11.57, 7.76, 38.79], [-15.24, 3.49, 38.76], [-14.38, 5.22, 38.61], [-0.14, 7.16, 38.51], [-13.47, 7.68, 38.55], [-1.11, 4.31, 38.24], [-15.42, 0.95, 38.22], [-11.39, 5.75, 38.25], [-11.96, 2.24, 37.76], [-14.64, 6.67, 37.38], [-9.49, 4.59, 36.9], [-11.18, 7.95, 36.93], [-15.21, 3.15, 36.89], [-12.22, 3.69, 36.53], [-10.46, 1.75, 36.63], [-13.13, 1.22, 36.59], [-9.48, 9.09, 36.39], [-15.03, 1.15, 36.35], [-11.36, 5.41, 36.38], [-14.8, 8.15, 36.22], [-13.24, 6.09, 36.24], [-15.87, 5.77, 36.24], [-1.14, 0.81, 34.0], [-10.68, 7.45, 34.05], [-16.08, 3.18, 33.95], [-14.54, 4.45, 33.81], [-0.96, 7.8, 33.87], [-12.55, 8.14, 33.9], [-11.76, 0.91, 33.69], [-13.47, 2.89, 33.63], [-10.86, 3.39, 33.6], [-14.44, 8.92, 33.36], [-12.83, 5.61, 33.31], [-0.87, 5.8, 33.3], [-9.3, 6.82, 32.9], [-12.03, 2.35, 32.45], [-14.89, 4.77, 31.96], [-0.44, 7.94, 32.03], [-12.54, 7.81, 32.01], [-9.55, 8.26, 31.63], [-15.9, 1.73, 31.64], [-10.52, 5.82, 31.77], [-14.77, 9.16, 31.5], [-12.4, 5.82, 31.46], [-0.79, 5.51, 31.41], [-12.25, 3.84, 31.27], [-10.65, 1.77, 31.28], [-13.27, 1.45, 31.33], [-9.01, 5.15, 48.76], [-2.65, 2.71, 48.75], [-8.05, 7.56, 48.73], [-6.53, 8.75, 48.46], [-8.87, 3.21, 48.52], [-4.48, 3.41, 48.51], [-3.73, 5.18, 48.41], [-5.4, 7.2, 48.36], [-2.78, 7.63, 48.33], [-6.43, 4.11, 47.98], [-4.85, 1.03, 47.91], [-8.67, 1.19, 47.97], [-1.26, 2.14, 47.59], [-3.97, 6.64, 47.16], [-6.85, 8.92, 46.58], [-8.52, 3.4, 46.64], [-4.38, 3.16, 46.61], [-1.56, 3.58, 46.32], [-7.8, 6.12, 46.39], [-2.41, 1.1, 46.41], [-6.79, 4.52, 46.14], [-4.3, 1.15, 46.07], [-8.72, 0.81, 46.09], [-4.15, 8.12, 45.97], [-2.59, 6.01, 45.99], [-5.22, 5.74, 46.01], [-6.47, 0.75, 43.8], [-8.03, 2.81, 43.77], [-5.4, 3.14, 43.78], [-3.78, 4.3, 43.62], [-6.24, 7.76, 43.67], [-1.9, 7.98, 43.64], [-9.05, 5.22, 43.48], [-2.81, 2.67, 43.38], [-8.14, 7.68, 43.43], [-3.78, 8.8, 43.12], [-2.08, 5.43, 43.09], [-6.05, 5.75, 43.12], [-6.63, 2.24, 42.63], [-1.3, 2.18, 42.26], [-4.15, 4.59, 41.77], [-5.85, 7.95, 41.8], [-1.88, 7.64, 41.77], [-6.88, 3.69, 41.41], [-5.12, 1.75, 41.5], [-7.79, 1.22, 41.46], [-4.15, 9.09, 41.26], [-1.69, 5.63, 41.22], [-6.02, 5.41, 41.25], [-1.46, 3.67, 41.09], [-7.9, 6.09, 41.12], [-2.53, 1.28, 41.11], [-3.8, 5.23, 38.92], [-5.36, 7.29, 38.9], [-2.73, 7.62, 38.91], [-9.12, 4.3, 38.75], [-3.57, 3.28, 38.79], [-7.24, 7.98, 38.76], [-6.38, 0.73, 38.61], [-8.14, 2.67, 38.51], [-5.47, 3.2, 38.55], [-9.11, 8.8, 38.24], [-7.42, 5.43, 38.22], [-3.39, 1.27, 38.25], [-3.96, 6.72, 37.76], [-6.64, 2.18, 37.38], [-1.48, 9.07, 36.9], [-3.18, 3.47, 36.93], [-7.21, 7.64, 36.89], [-4.21, 8.17, 36.53], [-2.45, 6.23, 36.63], [-5.12, 5.71, 36.59], [-1.48, 4.6, 36.39], [-7.02, 5.63, 36.35], [-3.36, 0.93, 36.38], [-6.8, 3.67, 36.22], [-5.23, 1.61, 36.24], [-7.86, 1.28, 36.24], [-9.12, 5.32, 34.05], [-2.68, 2.94, 33.98], [-8.04, 7.71, 34.01], [-6.45, 8.92, 33.84], [-8.98, 3.33, 33.94], [-4.55, 3.65, 33.87], [-3.73, 5.36, 33.64], [-5.46, 7.31, 33.57], [-2.85, 7.81, 33.56], [-6.41, 4.51, 33.41], [-4.75, 1.06, 33.31], [-8.91, 1.34, 33.37], [-1.32, 2.3, 32.83], [-4.01, 6.8, 32.38], [-6.89, 0.34, 32.02], [-8.43, 3.48, 32.11], [-4.6, 3.25, 32.01], [-1.53, 3.74, 31.55], [-7.88, 6.27, 31.71], [-2.5, 1.31, 31.66], [-6.78, 4.71, 31.55], [-4.4, 1.24, 31.42], [-8.81, 1.05, 31.48], [-4.23, 8.26, 31.2], [-2.63, 6.19, 31.22], [-5.24, 5.89, 31.26]], "largest_force_eV_per_A": 0.217}, "notes_on_the_results": {"warnings": ["Alone, the slab of RuSb₂ has states deep in its gap, as a face that isn't fully reconstructed does. Its bare levels, the dipole and the work may therefore be far from a real surface's, and so may the line-up where the crystals hardly bond.", "The joined cell has next to no gap in r²SCAN, so the offsets depend on how the states there are filled.", "The joined cell has rearranged, moving an atom of Sb in RuSb₂ by 1.2 Å, and another search could end elsewhere."]}, "run_times": ["structure search with the learned potential PET-MAD and D3 (358 atoms): 1,741 s on 16 vCPUs (AMD EPYC).", "r²SCAN+rVV10 potentials and edges of a bulk crystal in our DFT code, 2 runs (6 to 26 atoms): 5 to 13 s each on 16 vCPUs (AMD EPYC).", "HSE06 band edges of a bulk crystal in our DFT code (6 atoms): 38 s on 16 vCPUs (Intel Xeon).", "HSE06 band edges of a bulk crystal in our DFT code (26 atoms): 14 s on 60 vCPUs (Intel Xeon).", "r²SCAN+rVV10 relaxation of a slab in our DFT code, 2 runs (358 atoms): 1,643 to 3,633 s each on 60 vCPUs (Intel Xeon).", "r²SCAN+rVV10 single point of a slab in our DFT code (358 atoms): 593 s on 60 vCPUs (Intel Xeon).", "r²SCAN+rVV10 relaxation of a slab in our DFT code, 2 runs (150 to 208 atoms): 263 to 633 s each on 16 vCPUs (AMD EPYC, Intel Xeon).", "r²SCAN+rVV10 single point of a slab in our DFT code, 2 runs (150 to 208 atoms): 265 to 347 s each on 16 vCPUs (Intel Xeon).", "r²SCAN+rVV10 relaxation of a slab in our DFT code, with no result as it stopped with an error, 4 runs: 410 to 594 s each on 16 vCPUs (Intel Xeon)."]}